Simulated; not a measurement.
{"series": "Wet etching by water, helped by ethylenediamine, with 3 further water molecules: Si(SiH₃)–SiH₃, with OH or F on the centre", "what_changes": "the number of F groups on the centre", "about": "These values are gathered from the members' own records, and the series may have further members that aren't given here. A pair of members is compared in the methods that have both. The methods disagree on it if two put it in opposite orders, each by more than any stated margin, and it's otherwise too close to tell if one is within that margin. Signs are counted likewise. A percentage is null where the mean size is within the margin. Agreement between methods doesn't show that they're right.", "quantities": [{"quantity": "the free-energy barrier at 25 °C, in kJ/mol, as the largest rise from the separate reactants, their complex or an intermediate", "methods_and_checks": ["Each cluster is a free molecule, whose name gives the bond that breaks after a dash, or as atoms 1 and 2 of its SMILES, and one step's rate isn't a film's etch rate. The functionals' values are def2-TZVPD single points by PySCF 2.15.1, in SMD water unless another continuum is named, on B3LYP-D4's structures, which a learned potential proposed, and with B3LYP-D4's vibrations. Any CCSD(T) is Psi4 1.11's DLPNO, with MP2's correction to the basis limit and ωB97M-V's solvation. The separate reactants are the cluster alone, and the etchant with its waters, each at 1 mol/L but for water, which is pure. Every method's barrier is along the path whose top is the lowest found by ωB97M-V, though it may start from a minimum beside that path, and every method's highest free energy is on that same path, which needn't be the lowest by the other methods. These calculations missed their check against measurements. ωB97M-V's barriers are 13 kJ/mol (17%) off on average for molecules in water, and order 49 of 53 clearly different pairs rightly, but its differences are about as far off as the measured ones are large. Against films' etch rates it's 27 kJ/mol (30%) off for Si, Ge and their compounds, and 44 (54%) too low for metals' oxides. It orders only 24 of 35 clear pairs of films rightly, and wrongly makes nitride faster than silica in dilute HF, and Ge slower than Si in H₂O₂.", "Water's own path also runs in such a bath, so a barrier above water's doesn't mean that this etchant slows the step."], "members": [{"member": "Si(SiH₃)(OH)₂–SiH₃", "note": "Associative.", "ωB97M-V": 52.5, "PBE0-D3(BJ)": 58.1, "r²SCAN-D4": 52.1, "LC-ωPBE-D3(BJ)": 57.5, "ωB97M-V in C-PCM": 52.7}, {"member": "Si(SiH₃)F₂–SiH₃", "note": "Associative.", "ωB97M-V": 40.1, "PBE0-D3(BJ)": 34.0, "r²SCAN-D4": 35.4, "LC-ωPBE-D3(BJ)": 49.2, "ωB97M-V in C-PCM": 41.7}], "agreement": {"margin": 4.0, "all methods": {"on_each_member's_sign": {"agree": 2, "disagree": 0}, "on_each_pair's_order": {"agree": 1, "disagree": 0}}, "PBE0-D3(BJ) against ωB97M-V": {"on_each_member's_sign": {"agree": 2, "disagree": 0}, "on_each_pair's_order": {"agree": 1, "disagree": 0}, "mean_difference": -0.25, "mean_absolute_difference_as_percent_of_the_mean_size": 12.6, "mean_absolute_difference_in_changes_between_members_as_percent_of_their_mean_size": 94.4}, "r²SCAN-D4 against ωB97M-V": {"on_each_member's_sign": {"agree": 2, "disagree": 0}, "on_each_pair's_order": {"agree": 1, "disagree": 0}, "mean_difference": -2.55, "mean_absolute_difference_as_percent_of_the_mean_size": 5.5, "mean_absolute_difference_in_changes_between_members_as_percent_of_their_mean_size": 34.7}, "LC-ωPBE-D3(BJ) against ωB97M-V": {"on_each_member's_sign": {"agree": 2, "disagree": 0}, "on_each_pair's_order": {"agree": 1, "disagree": 0}, "mean_difference": 7.05, "mean_absolute_difference_as_percent_of_the_mean_size": 15.2, "mean_absolute_difference_in_changes_between_members_as_percent_of_their_mean_size": 33.1}, "ωB97M-V in C-PCM against ωB97M-V": {"on_each_member's_sign": {"agree": 2, "disagree": 0}, "on_each_pair's_order": {"agree": 1, "disagree": 0}, "mean_difference": 0.9, "mean_absolute_difference_as_percent_of_the_mean_size": 1.9, "mean_absolute_difference_in_changes_between_members_as_percent_of_their_mean_size": 11.3}}}, {"quantity": "the path's highest free energy above the separate reactants at 25 °C, in kJ/mol", "methods_and_checks": ["Each cluster is a free molecule, whose name gives the bond that breaks after a dash, or as atoms 1 and 2 of its SMILES, and one step's rate isn't a film's etch rate. The functionals' values are def2-TZVPD single points by PySCF 2.15.1, in SMD water unless another continuum is named, on B3LYP-D4's structures, which a learned potential proposed, and with B3LYP-D4's vibrations. Any CCSD(T) is Psi4 1.11's DLPNO, with MP2's correction to the basis limit and ωB97M-V's solvation. The separate reactants are the cluster alone, and the etchant with its waters, each at 1 mol/L but for water, which is pure. Every method's barrier is along the path whose top is the lowest found by ωB97M-V, though it may start from a minimum beside that path, and every method's highest free energy is on that same path, which needn't be the lowest by the other methods. These calculations missed their check against measurements. ωB97M-V's barriers are 13 kJ/mol (17%) off on average for molecules in water, and order 49 of 53 clearly different pairs rightly, but its differences are about as far off as the measured ones are large. Against films' etch rates it's 27 kJ/mol (30%) off for Si, Ge and their compounds, and 44 (54%) too low for metals' oxides. It orders only 24 of 35 clear pairs of films rightly, and wrongly makes nitride faster than silica in dilute HF, and Ge slower than Si in H₂O₂.", "Water's own path also runs in such a bath, so a barrier above water's doesn't mean that this etchant slows the step."], "members": [{"member": "Si(SiH₃)(OH)₂–SiH₃", "ωB97M-V": 52.5, "PBE0-D3(BJ)": 50.3, "r²SCAN-D4": 41.1, "LC-ωPBE-D3(BJ)": 54.4, "ωB97M-V in C-PCM": 52.7}, {"member": "Si(SiH₃)F₂–SiH₃", "ωB97M-V": 31.6, "PBE0-D3(BJ)": 25.0, "r²SCAN-D4": 22.2, "LC-ωPBE-D3(BJ)": 28.2, "ωB97M-V in C-PCM": 32.4}], "agreement": {"margin": 4.0, "all methods": {"on_each_member's_sign": {"agree": 2, "disagree": 0}, "on_each_pair's_order": {"agree": 1, "disagree": 0}}, "PBE0-D3(BJ) against ωB97M-V": {"on_each_member's_sign": {"agree": 2, "disagree": 0}, "on_each_pair's_order": {"agree": 1, "disagree": 0}, "mean_difference": -4.4, "mean_absolute_difference_as_percent_of_the_mean_size": 10.5, "mean_absolute_difference_in_changes_between_members_as_percent_of_their_mean_size": 21.1}, "r²SCAN-D4 against ωB97M-V": {"on_each_member's_sign": {"agree": 2, "disagree": 0}, "on_each_pair's_order": {"agree": 1, "disagree": 0}, "mean_difference": -10.4, "mean_absolute_difference_as_percent_of_the_mean_size": 24.7, "mean_absolute_difference_in_changes_between_members_as_percent_of_their_mean_size": 9.6}, "LC-ωPBE-D3(BJ) against ωB97M-V": {"on_each_member's_sign": {"agree": 2, "disagree": 0}, "on_each_pair's_order": {"agree": 1, "disagree": 0}, "mean_difference": -0.75, "mean_absolute_difference_as_percent_of_the_mean_size": 6.3, "mean_absolute_difference_in_changes_between_members_as_percent_of_their_mean_size": 25.4}, "ωB97M-V in C-PCM against ωB97M-V": {"on_each_member's_sign": {"agree": 2, "disagree": 0}, "on_each_pair's_order": {"agree": 1, "disagree": 0}, "mean_difference": 0.5, "mean_absolute_difference_as_percent_of_the_mean_size": 1.2, "mean_absolute_difference_in_changes_between_members_as_percent_of_their_mean_size": 2.9}}}]}